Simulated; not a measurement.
{"material": "P6₃mc ZnS(0001)A [4H polytype] on Fm-3m CeO₂(111)", "family": "junctions of semiconductors and insulators", "design": {"substrate": "CeO2", "film": "ZnS P6_3mc", "fit": 1}, "method": "One abrupt interface between two stoichiometric slabs in vacuum, at 0 K, with the film strained to the substrate. Indices are on the axes of each space group's standard setting. Each crystal was relaxed beforehand in r²SCAN+rVV10 in VASP. The learned potential PET-MAD ranked its faces and endings, and with D3 chose the arrangement, and but for magnetic metals and some other magnets set the film's thinning and inner displacements and each slab's far face, which DFT holds as they are. r²SCAN+rVV10 in our DFT code (PAW, 480 eV, dipole correction) relaxed up to 6 Å on each side of the interface, and the same atoms of each slab alone, for up to three pairs of endings. The values are those of the pair with the highest work of separation less the cost of its two cuts, which is the potential's less what the bare slabs gain in DFT. A further search with PET-MAD and D3 then tried ZnS(0001)A with a further neutral ending. Its best pair of endings was relaxed in the same way, with its next if that was within 0.5 J/m², unless the potential put them over 1.5 J/m² behind the first search's best. They're ranked against single points of the first search's leading pair on that build, whose relaxed bare substrate they use where they share it. In that ranking the cuts' costs are from the bare slabs' DFT energies. Any lead of under 0.4 J/m² then counts as a tie, as does one against a further pair that rests on the cost of a slab whose two faces are unlike. Band edges are those of the unstrained bulk crystals in HSE06, plus any spin–orbit shift, lined up by the atoms' potentials in each slab's middle, and followed to the interface along any field there. The spin–orbit shifts of CeO₂ and ZnS are from r²SCAN in VASP.", "check_against_measurements": {"summary": "The valence offsets were compared with published measurements on 103 pairs, whatever face was measured, and the conduction offsets on 40, many of them derived from measured gaps. They were 0.91 and 0.93 eV off (root mean square). Half of the valence offsets were within 0.38 eV, but 19 missed by over 1 eV, and the worst by 3.9 eV. Sorted afterwards, those with a face that is said to be made neutral by a partly filled plane, or with a warning of a field, did no better than predicting no change, and those with a gap of over 6 eV were about 1.2 eV off. The work and the dipole are unchecked. About a fifth of the library was added after this comparison: most of its magnets, ordered alloys and semimetals, every crystal of over 24 atoms, and those with Pr, Nd or a noble gas.", "properties": {"valence offset": {"bar": "missed, with a mean error in a change of 0.92 eV, against a bar of 0.35 and 1.76 for predicting no change", "least_change_taken_as_resolved": "0.95 eV"}, "conduction offset": {"bar": "missed, with a mean error in a change of 0.70 eV, against a bar of 0.35 and 1.42 for predicting no change", "least_change_taken_as_resolved": "0.95 eV"}}}, "known_limit": "Our DFT code often warns that a k-mesh, which is shifted off Γ, lacks the crystal's symmetry. For 107 bulk crystals with that warning, the HSE06 gaps were within 0.1 eV of VASP's. Its effect on the slabs is untested.", "warnings": ["Nothing tests how far the two crystals would react in time, or whether this interface could be grown. Other faces, endings or oxygen contents can give very different values."], "caution": "Some of these results are doubtful; see the notes after them.", "substrate": {"formula": "CeO2", "space_group": "Fm-3m", "lattice_lengths_A": [5.422, 5.422, 5.422], "face": "(111)", "cells_in_the_ending": 1, "outer_planes_before_relaxing": "O, Ce at 0.8 Å, O at 1.6 Å", "on_the_relaxed_bare_face": "each element's outermost atom lies at a depth of 0.0 Å for O and 0.8 Å for Ce", "hse06_gap_eV": 3.48, "r2scan_rvv10_gap_without_spin_orbit_coupling_eV": 2.26, "spin_orbit_coupling_included": true, "bare_ionisation_energy_eV": 7.19, "bare_electron_affinity_eV": 3.72}, "film": {"formula": "ZnS", "space_group": "P6_3mc", "lattice_lengths_A": [3.796, 3.796, 12.425], "face": "(0001)A", "cells_in_the_ending": 4, "outer_planes_before_relaxing": "Zn₃, S₄ at 0.8 Å", "on_the_relaxed_bare_face": "each element's outermost atom lies at a depth of 0.0 Å for Zn and 0.0 Å for S", "note": "The lattice lengths are the unstrained crystal's, and the bare levels the strained film's.", "hse06_gap_eV": 3.44, "r2scan_rvv10_gap_without_spin_orbit_coupling_eV": 2.74, "spin_orbit_coupling_included": true, "bare_ionisation_energy_eV": 6.2, "bare_electron_affinity_eV": 2.76}, "fit": "4 cells of ZnS(0001)A on 4 of CeO₂(111), with [1-210] along [10-1], in 50.9 Å² and 136 atoms; the film is strained by +1.0% and +1.0% in the plane and −0.6% along its normal", "values": {"valence_offset_eV": 1.73, "conduction_offset_eV": 1.7, "work_of_separation_J_per_m2": 1.16, "shortest_distance_across_A": 2.02, "interface_dipole_eV": 0.74, "alignment": "staggered (type II), with the lower conduction edge in CeO₂ and the higher valence edge in ZnS"}, "standard_errors": {}, "definitions": {"valence_offset_eV": "The film's valence edge less the substrate's.", "conduction_offset_eV": "The film's conduction edge less the substrate's.", "work_of_separation_J_per_m2": "The energy to part the interface into two relaxed slabs, with the film still strained.", "shortest_distance_across_A": "The shortest distance between an atom of the substrate and one of the film.", "interface_dipole_eV": "How far joining raises the film's levels against the substrate's, from where a common vacuum level puts them."}, "search": ["the learned potential PET-MAD, with D3's dispersion, relaxed 32 placings of 2 pairs of endings in its first search and 32 more in its further one, and has a work of separation of 1.28 J/m² for the reported placing", "CeO₂ ends, before relaxing and in one cell of its face, in O, Ce at 0.8 Å, O at 1.6 Å", "ZnS(0001)A is made neutral by a partly filled outer plane, and ends, before relaxing and in 4 cells of its face, in Zn₃, S₄ at 0.8 Å", "this ZnS is the 4H polytype, with four planes of anions to a repeat"], "other_endings": ["in the same functional, on the earlier build, with ZnS ending in S, Zn₄ at 2.3 Å, which ranks 0.62 J/m² behind: valence offset +0.41 eV, conduction offset +0.38 eV, dipole +0.15 eV and work of separation 0.75 J/m², with a bare ionisation energy of 6.95 eV for ZnS and S–O nearest across (its joined cell's furthest atom, of S, moved 1.43 Å; less sure, for next to no gap in the joined cell, a rearranged joined cell and a rearranged bare slab)", "in the same functional, on the earlier build, with ZnS ending in S, Zn₄ at 2.3 Å, in a second arrangement of those planes, which ranks 0.62 J/m² behind: valence offset +0.49 eV, conduction offset +0.46 eV, dipole +0.19 eV and work of separation 0.74 J/m², with a bare ionisation energy of 6.92 eV for ZnS and S–O nearest across (its joined cell's furthest atom, of S, moved 1.41 Å; less sure, for next to no gap in the joined cell, a rearranged joined cell and a rearranged bare slab)"], "bonding": "shortest distance across 2.02 Å (Zn–O, the film's atom first); contacts within 1.17 times their covalent radii and 0.7 Å of both atoms' shortest: Zn–O 5.9 per nm² at 2.02 Å, S–Ce 7.9 per nm² at 3.16–3.26 Å", "structure": {"cell_A": [[7.668, 0.0, 0.0], [-3.834, 6.641, 0.0], [0.0, 0.0, 56.0]], "symbols": "O Ce O O Ce O O Ce O O Ce O O Ce O O Ce O O Ce O O Ce O O Ce O O Ce O O Ce O O Ce O O Ce O O Ce O O Ce O O Ce O O Ce O O Ce O O Ce O O Ce O O Ce O O Ce O O Ce O O Ce O Zn S S S S Zn Zn Zn Zn S S S S Zn Zn Zn Zn S S S S Zn Zn Zn Zn S S S S Zn Zn Zn Zn S S S S Zn Zn Zn Zn S S S S Zn Zn Zn Zn S S S S Zn Zn Zn Zn S S S S Zn Zn Zn", "substrate_atoms": 72, "positions_from_the_learned_potential_A": [[0.0, 0.0, 7.01], [1.92, 1.11, 7.77], [0.0, 2.21, 8.56], [1.92, 1.11, 10.09], [-0.0, 2.22, 10.88], [3.83, 6.64, 11.66], [0.0, 2.21, 13.22], [-0.0, 0.0, 14.0], [1.92, 1.11, 14.78], [-0.0, 0.0, 16.35], [1.92, 1.11, 17.13], [0.0, 2.21, 17.91], [1.91, 1.11, 19.48], [0.0, 2.21, 20.27], [3.83, 6.62, 21.05], [-0.0, 2.21, 22.59], [3.83, 6.61, 23.37], [1.92, 1.1, 24.15], [-1.91, 3.32, 7.01], [0.0, 4.43, 7.77], [-1.92, 5.54, 8.56], [0.0, 4.43, 10.09], [-1.92, 5.54, 10.88], [5.75, 3.32, 11.66], [-1.92, 5.53, 13.22], [5.75, 3.32, 14.0], [0.0, 4.43, 14.78], [5.75, 3.32, 16.35], [0.0, 4.43, 17.13], [-1.92, 5.53, 17.91], [-0.0, 4.42, 19.48], [-1.92, 5.53, 20.24], [5.74, 3.33, 21.05], [-1.88, 5.55, 22.57], [5.72, 3.34, 23.37], [0.0, 4.43, 24.15], [3.84, 0.0, 7.01], [5.75, 1.11, 7.77], [3.84, 2.21, 8.56], [5.75, 1.11, 10.09], [3.83, 2.22, 10.88], [0.0, 6.64, 11.66], [3.83, 2.21, 13.22], [3.83, 0.0, 14.0], [5.75, 1.11, 14.78], [3.83, 0.0, 16.35], [5.75, 1.11, 17.13], [3.83, 2.21, 17.91], [5.76, 1.11, 19.48], [3.83, 2.21, 20.24], [0.0, 6.64, 21.01], [3.83, 2.17, 22.57], [0.0, 6.64, 23.34], [5.74, 1.1, 24.15], [1.92, 3.32, 7.01], [3.84, 4.43, 7.77], [1.92, 5.54, 8.56], [3.84, 4.43, 10.09], [1.92, 5.54, 10.88], [1.92, 3.32, 11.66], [1.92, 5.53, 13.22], [1.92, 3.32, 14.0], [3.83, 4.43, 14.78], [1.92, 3.32, 16.35], [3.83, 4.43, 17.13], [1.92, 5.53, 17.91], [3.83, 4.43, 19.46], [1.91, 5.54, 20.24], [1.93, 3.33, 21.05], [1.88, 5.56, 22.57], [1.95, 3.33, 23.37], [3.83, 4.42, 23.94], [-0.0, 6.63, 48.99], [3.83, 4.42, 48.3], [1.99, 1.06, 48.21], [5.67, 1.06, 48.21], [-0.01, 4.5, 48.2], [2.06, 5.44, 47.33], [-0.0, 2.2, 47.63], [3.83, 2.38, 47.33], [-2.07, 5.45, 47.33], [1.93, 5.53, 45.02], [0.0, 2.21, 45.23], [3.84, 2.22, 45.03], [-1.92, 5.53, 45.02], [3.84, 4.42, 44.3], [1.9, 1.12, 44.34], [5.77, 1.11, 44.34], [0.0, 4.4, 44.35], [3.84, 4.42, 42.0], [1.92, 1.1, 42.0], [5.76, 1.1, 42.0], [0.01, 4.42, 42.0], [-3.83, 6.63, 41.25], [1.92, 3.31, 41.25], [-1.91, 3.31, 41.25], [0.01, 6.63, 41.25], [-3.83, 6.63, 38.91], [1.92, 3.31, 38.91], [-1.91, 3.31, 38.91], [0.01, 6.63, 38.91], [3.84, 4.42, 38.15], [1.92, 1.1, 38.15], [5.76, 1.1, 38.15], [0.01, 4.42, 38.15], [3.84, 4.42, 35.83], [1.92, 1.1, 35.83], [5.76, 1.1, 35.83], [0.01, 4.42, 35.83], [1.92, 5.53, 35.07], [0.01, 2.21, 35.07], [3.84, 2.21, 35.07], [-1.91, 5.53, 35.07], [1.92, 5.53, 32.74], [0.0, 2.21, 32.74], [3.84, 2.21, 32.74], [-1.91, 5.53, 32.74], [3.84, 4.42, 31.98], [1.92, 1.1, 31.98], [5.76, 1.1, 31.98], [0.0, 4.42, 31.98], [3.84, 4.42, 29.68], [1.91, 1.11, 29.66], [5.77, 1.11, 29.66], [0.0, 4.4, 29.67], [3.84, 6.61, 28.85], [1.94, 3.33, 28.85], [5.73, 3.33, 28.85], [0.0, 6.63, 28.96], [3.84, 6.5, 26.56], [2.04, 3.39, 26.56], [5.63, 3.39, 26.56], [0.0, 6.64, 26.64], [1.83, 1.16, 26.17], [5.83, 1.15, 26.17], [0.0, 4.33, 26.17]], "relaxed_positions_A": [[0.0, 0.0, 7.01], [1.92, 1.11, 7.77], [0.0, 2.21, 8.56], [1.92, 1.11, 10.09], [-0.0, 2.22, 10.88], [3.83, 6.64, 11.66], [0.0, 2.21, 13.22], [0.0, 0.0, 14.0], [1.92, 1.11, 14.78], [0.0, 0.0, 16.35], [1.92, 1.11, 17.13], [0.0, 2.21, 17.91], [1.91, 1.11, 19.48], [0.0, 2.21, 20.28], [3.83, 6.63, 21.07], [0.0, 2.21, 22.6], [3.83, 6.61, 23.38], [1.92, 1.1, 24.14], [-1.91, 3.32, 7.01], [0.0, 4.43, 7.77], [-1.92, 5.54, 8.56], [0.0, 4.43, 10.09], [-1.92, 5.54, 10.88], [5.75, 3.32, 11.66], [-1.92, 5.53, 13.22], [5.75, 3.32, 14.0], [0.0, 4.43, 14.78], [5.75, 3.32, 16.35], [0.0, 4.43, 17.13], [-1.92, 5.53, 17.91], [0.0, 4.42, 19.48], [-1.92, 5.53, 20.26], [5.74, 3.33, 21.07], [-1.88, 5.56, 22.58], [5.73, 3.33, 23.38], [0.0, 4.43, 24.14], [3.84, 0.0, 7.01], [5.75, 1.11, 7.77], [3.84, 2.21, 8.56], [5.75, 1.11, 10.09], [3.83, 2.22, 10.88], [0.0, 6.64, 11.66], [3.83, 2.21, 13.22], [3.83, 0.0, 14.0], [5.75, 1.11, 14.78], [3.83, 0.0, 16.35], [5.75, 1.11, 17.13], [3.83, 2.21, 17.91], [5.76, 1.11, 19.48], [3.83, 2.21, 20.26], [0.0, 6.64, 21.03], [3.83, 2.17, 22.58], [0.0, 6.64, 23.35], [5.75, 1.1, 24.14], [1.92, 3.32, 7.01], [3.84, 4.43, 7.77], [1.92, 5.54, 8.56], [3.84, 4.43, 10.09], [1.92, 5.54, 10.88], [1.92, 3.32, 11.66], [1.92, 5.53, 13.22], [1.92, 3.32, 14.0], [3.83, 4.43, 14.78], [1.92, 3.32, 16.35], [3.83, 4.43, 17.13], [1.92, 5.53, 17.91], [3.83, 4.43, 19.47], [1.92, 5.53, 20.26], [1.93, 3.33, 21.07], [1.88, 5.56, 22.58], [1.94, 3.33, 23.38], [3.83, 4.43, 23.93], [-0.0, 6.63, 48.99], [3.83, 4.43, 48.31], [1.99, 1.06, 48.21], [5.67, 1.06, 48.21], [-0.01, 4.5, 48.21], [2.05, 5.45, 47.33], [-0.01, 2.21, 47.63], [3.83, 2.38, 47.34], [-2.07, 5.45, 47.33], [1.92, 5.53, 45.03], [-0.0, 2.21, 45.23], [3.83, 2.22, 45.03], [-1.92, 5.53, 45.03], [3.83, 4.42, 44.3], [1.9, 1.12, 44.35], [5.77, 1.12, 44.35], [0.0, 4.4, 44.35], [3.84, 4.42, 42.01], [1.92, 1.1, 42.01], [5.75, 1.1, 42.01], [0.0, 4.42, 42.01], [-3.83, 6.64, 41.25], [1.92, 3.32, 41.25], [-1.91, 3.32, 41.25], [0.0, 6.64, 41.25], [-3.83, 6.64, 38.92], [1.92, 3.32, 38.92], [-1.91, 3.32, 38.92], [0.0, 6.64, 38.92], [3.84, 4.42, 38.16], [1.92, 1.1, 38.16], [5.75, 1.1, 38.16], [0.0, 4.42, 38.16], [3.84, 4.42, 35.83], [1.92, 1.1, 35.83], [5.75, 1.1, 35.83], [0.0, 4.42, 35.83], [1.92, 5.53, 35.07], [0.0, 2.21, 35.07], [3.84, 2.21, 35.07], [-1.91, 5.53, 35.07], [1.92, 5.53, 32.74], [0.0, 2.21, 32.74], [3.84, 2.21, 32.74], [-1.92, 5.53, 32.74], [3.84, 4.42, 31.98], [1.92, 1.1, 31.98], [5.75, 1.1, 31.98], [0.0, 4.42, 31.98], [3.84, 4.42, 29.67], [1.9, 1.11, 29.65], [5.77, 1.11, 29.65], [0.0, 4.41, 29.65], [3.84, 6.61, 28.86], [1.94, 3.33, 28.86], [5.73, 3.33, 28.86], [0.0, 6.64, 28.97], [3.83, 6.5, 26.54], [2.03, 3.39, 26.54], [5.64, 3.39, 26.54], [0.0, 6.64, 26.62], [1.83, 1.16, 26.16], [5.84, 1.16, 26.16], [0.0, 4.33, 26.16]], "largest_force_eV_per_A": 0.003}, "notes_on_the_results": {"warnings": ["ZnS's bare levels, and so the dipole, are those of its partly filled plane, and may be far from a real surface's. So may the line-up, where the crystals hardly bond.", "The comparison with measurements was made on an earlier build than this pair's runs, and wasn't repeated on theirs."]}, "run_times": ["structure search with the learned potential PET-MAD and D3 (136 atoms): 494 s on 16 vCPUs (AMD EPYC).", "r²SCAN+rVV10 potentials and edges of a bulk crystal in our DFT code (3 atoms): 14 s on 16 vCPUs (AMD EPYC).", "HSE06 band edges of a bulk crystal in our DFT code (3 atoms): 74 s on 16 vCPUs (AMD EPYC).", "r²SCAN+rVV10 potentials and edges of a bulk crystal in our DFT code (8 atoms): 7 s on 16 vCPUs (AMD EPYC).", "HSE06 band edges of a bulk crystal in our DFT code (8 atoms): 20 s on 16 vCPUs (Intel Xeon).", "r²SCAN+rVV10 relaxation of a slab in our DFT code, 3 runs (72 to 136 atoms): 618 to 18,199 s each on 16 vCPUs (AMD EPYC).", "r²SCAN+rVV10 single point of a slab in our DFT code, 3 runs (72 to 136 atoms): 206 to 6,215 s each on 16 vCPUs (AMD EPYC).", "r²SCAN+rVV10 relaxation of a slab in our DFT code, 2 runs (64 atoms): 100 to 117 s each on 16 vCPUs (AMD EPYC).", "r²SCAN+rVV10 single point of a slab in our DFT code, 2 runs (64 atoms): 51 to 61 s each on 16 vCPUs (AMD EPYC).", "structure search with the learned potential PET-MAD and D3 (136 atoms): 317 s on 16 vCPUs (AMD EPYC).", "r²SCAN+rVV10 single point of a slab in our DFT code, 2 runs (136 atoms): 316 to 401 s each on 16 vCPUs (Intel Xeon).", "r²SCAN+rVV10 single point of a slab in our DFT code, 3 runs (64 to 72 atoms): 51 to 93 s each on 8 vCPUs (AMD EPYC, Intel Xeon).", "potentials and band edges of a bulk crystal in our DFT code, in r²SCAN+rVV10, 2 runs (3 to 8 atoms): 6 s each on 16 vCPUs (AMD EPYC).", "r²SCAN+rVV10 relaxation of a slab in our DFT code (136 atoms): 446 s on 32 vCPUs (AMD EPYC).", "r²SCAN+rVV10 relaxation of a slab in our DFT code (64 atoms): 35 s on 16 vCPUs (AMD EPYC).", "energies of bare slabs, with their faces cut and relaxed, in the learned potential PET-MAD with D3 (64 atoms): 46 s on 4 vCPUs (Intel Xeon).", "HSE06 band edges of CeO₂, at listed points and over the zone, in our DFT code (3 atoms): 7 s on 16 vCPUs (AMD EPYC).", "HSE06 band edges of ZnS, at listed points and over the zone, in our DFT code (8 atoms): 13 s on 16 vCPUs (AMD EPYC)."]}